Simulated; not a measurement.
{"material": "CuS2", "structure_type": "space group Pnnm", "space_group": "Pnnm (58)", "method": "Plane-wave PAW DFT, on a perfect, fully ordered crystal. r²SCAN, PBEsol and RPBE each relaxed it at 0 K within its space group, and searched its primitive cell for a lower electronic or magnetic state. Each keeps its own lattice. The main method is r²SCAN, whose lattice and moments any further method takes, with no such search. Spin–orbit coupling is left out unless it's named. The values are thermal means at 295 K over the interpolated bands' Fermi surface, of both spins. ρλ is the resistivity times the mean free path if every state has the same path, and at equal specularity and reflection a lower one usually means that walls and grain boundaries cost less. Its mean is that of the mean conductivity. The ballistic conductance is per area of the named plane. Sheets are counted in the double-zone scheme where the space group sticks bands together. A separate HSE06 run did search for a lower state, and the doubts give its result. These values have no lab check of their own.", "conventional_cell_by_method": {"r²SCAN": {"a_A": 4.705, "b_A": 5.8125, "c_A": 3.5901}, "PBEsol": {"a_A": 4.6493, "b_A": 5.7371, "c_A": 3.5483}, "RPBE": {"a_A": 4.7597, "b_A": 5.9589, "c_A": 3.691}}, "primitive_cell_in_r²SCAN": {"vectors_A": [[4.705, 0.0, 0.0], [0.0, 5.8125, 0.0], [0.0, 0.0, 3.5901]], "fractional_sites": [["Cu", 0.0, 0.0, 0.0], ["Cu", 0.5, 0.5, 0.5], ["S", 0.1722, 0.3953, 0.0], ["S", 0.8278, 0.6047, 0.0], ["S", 0.3278, 0.8953, 0.5], ["S", 0.6722, 0.1047, 0.5]]}, "by_method": {"r²SCAN": {"rho_lambda_1e-16_ohm_m2": {"along a": 9.6, "along b": 15.0, "along c": 13.4, "mean": 12.2}, "ballistic_conductance_1e15_S_m2": {"(001)": 0.584, "(100)": 0.711, "(010)": 0.492, "(110)": 0.664, "(101)": 0.614, "(011)": 0.583, "(111)": 0.617, "mean over all planes": 0.614}, "area_of_both_spins_per_A2": 25.0, "mean_speed_1e5_m_s": 6.18, "states_per_eV_and_atom": 0.421}, "PBEsol": {"rho_lambda_1e-16_ohm_m2": {"along a": 9.4, "along b": 14.6, "along c": 12.9, "mean": 11.9}, "ballistic_conductance_1e15_S_m2": {"(001)": 0.602, "(100)": 0.727, "(010)": 0.502, "(110)": 0.682, "(101)": 0.635, "(011)": 0.602, "(111)": 0.638, "mean over all planes": 0.632}, "area_of_both_spins_per_A2": 25.7, "mean_speed_1e5_m_s": 6.22, "states_per_eV_and_atom": 0.417}, "RPBE": {"rho_lambda_1e-16_ohm_m2": {"along a": 10.0, "along b": 15.7, "along c": 14.0, "mean": 12.8}, "ballistic_conductance_1e15_S_m2": {"(001)": 0.557, "(100)": 0.68, "(010)": 0.472, "(110)": 0.637, "(101)": 0.59, "(011)": 0.557, "(111)": 0.591, "mean over all planes": 0.587}, "area_of_both_spins_per_A2": 23.9, "mean_speed_1e5_m_s": 5.67, "states_per_eV_and_atom": 0.469}, "r²SCAN with spin–orbit coupling": {"rho_lambda_1e-16_ohm_m2": {"along a": 9.6, "along b": 15.0, "along c": 13.4, "mean": 12.2}, "ballistic_conductance_1e15_S_m2": {"(001)": 0.583, "(100)": 0.71, "(010)": 0.491, "(110)": 0.663, "(101)": 0.614, "(011)": 0.582, "(111)": 0.616, "mean over all planes": 0.613}, "area_of_both_spins_per_A2": 25.0, "mean_speed_1e5_m_s": 6.17, "states_per_eV_and_atom": 0.422}, "LAK": {"rho_lambda_1e-16_ohm_m2": {"along a": 9.57, "along b": 15.0, "along c": 13.6, "mean": 12.3}, "ballistic_conductance_1e15_S_m2": {"(001)": 0.579, "(100)": 0.712, "(010)": 0.493, "(110)": 0.663, "(101)": 0.61, "(011)": 0.578, "(111)": 0.613, "mean over all planes": 0.612}, "area_of_both_spins_per_A2": 24.9, "mean_speed_1e5_m_s": 5.99, "states_per_eV_and_atom": 0.434}, "TASK": {"rho_lambda_1e-16_ohm_m2": {"along a": 9.52, "along b": 15.1, "along c": 13.6, "mean": 12.2}, "ballistic_conductance_1e15_S_m2": {"(001)": 0.579, "(100)": 0.715, "(010)": 0.492, "(110)": 0.664, "(101)": 0.612, "(011)": 0.579, "(111)": 0.614, "mean over all planes": 0.613}, "area_of_both_spins_per_A2": 25.0, "mean_speed_1e5_m_s": 6.34, "states_per_eV_and_atom": 0.409}, "HSE06": {"rho_lambda_1e-16_ohm_m2": {"along a": 9.63, "along b": 14.9, "along c": 13.3, "mean": 12.2}, "ballistic_conductance_1e15_S_m2": {"(001)": 0.585, "(100)": 0.711, "(010)": 0.49, "(110)": 0.663, "(101)": 0.616, "(011)": 0.587, "(111)": 0.62, "mean over all planes": 0.615}, "area_of_both_spins_per_A2": 25.1, "mean_speed_1e5_m_s": 7.41, "states_per_eV_and_atom": 0.352}}, "mean_rho_lambda": {"range_across_methods_as_percent_of_their_mean": 7.3, "over_copper's_in_the_same_functional": {"r²SCAN": 1.86, "PBEsol": 1.82, "RPBE": 1.85, "r²SCAN with spin–orbit coupling": 1.86, "LAK": 1.86, "TASK": 1.86, "HSE06": 1.85}}, "sheets_in_r²SCAN_at_0_K_with_at_least_1_percent_of_the_area": [{"copies": 1, "form": "open", "percent_of_the_area": 88.0, "mean_speed_1e5_m_s": 5.9}, {"copies": 1, "form": "closed, around holes", "percent_of_the_area": 12.0, "mean_speed_1e5_m_s": 8.04}], "percent_of_the_projected_states_within_0.1_eV_of_the_Fermi_level_in_r²SCAN": {"Cu s": 1, "Cu p": 2, "Cu d": 32, "S s": 1, "S p": 63, "S d": 1}, "notes_on_the_results": {"doubts": ["In HSE06 the program warned of a possible lower state, with a gap or unpaired spins, though true metals can get that warning too. A search of the primitive cell found none."]}, "run_times": ["r²SCAN relaxation of the crystal, with a search for lower electronic states, in the DFT code (6 atoms): 57 s on 32 vCPUs (AMD EPYC).", "PBEsol relaxation of the crystal, with a search for lower electronic states, in the DFT code (6 atoms): 46 s on 32 vCPUs (Intel Xeon).", "RPBE relaxation of the crystal, with a search for lower electronic states, in the DFT code (6 atoms): 40 s on 32 vCPUs (AMD EPYC).", "r²SCAN Fermi surface, in the DFT code (6 atoms): 35 s on 16 vCPUs (Intel Xeon).", "PBEsol Fermi surface, in the DFT code (6 atoms): 23 s on 16 vCPUs (Intel Xeon).", "RPBE Fermi surface, in the DFT code (6 atoms): 14 s on 16 vCPUs (Intel Xeon).", "r²SCAN with spin–orbit coupling Fermi surface, in the DFT code (6 atoms): 32 s on 16 vCPUs (AMD EPYC).", "LAK Fermi surface, in the DFT code (6 atoms): 19 s on 16 vCPUs (Intel Xeon 6975P-C).", "TASK Fermi surface, in the DFT code (6 atoms): 25 s on 16 vCPUs (AMD EPYC 9755).", "HSE06 Fermi surface, in the DFT code (6 atoms): 81 s on 16 vCPUs (Intel Xeon).", "HSE06 Fermi surface after a search for lower electronic states, in the DFT code (6 atoms): 248 s on 16 vCPUs (Intel Xeon 6975P-C)."]}